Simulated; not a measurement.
{"series": "Paramagnetic interstitials in zinc-blende GaP, at the charge 0", "what_changes": "what is there (a small v is a vacancy)", "about": "These values are gathered from the members' own records, and the series may have further members that aren't given here. A pair of members is compared in the methods that have both. The methods disagree on it if two put it in opposite orders, each by more than any stated margin, and it's otherwise too close to tell if one is within that margin. Signs are counted likewise. A percentage is null where the mean size is within the margin. Agreement between methods doesn't show that they're right.", "quantities": [{"quantity": "the principal hyperfine coupling of ⁶⁹Ga, for the shell and along the axis where it's largest in HSE06, in MHz", "methods_and_checks": ["These are calculated by DFT in VASP, in HSE06, a dielectric-dependent PBE0, r²SCAN and PBEsol, all at HSE06's static structure, with no spin–orbit coupling. Even in the hybrids, a small isotropic part can be off by tens of per cent or more for that reason, as each record's tests on radicals show. Each cell has one k-point. For the same spin density a coupling goes as 1/S. Against measured couplings, HSE06's median error in size was 7% for nuclei other than transition-metal guests' own, which passed our check, and 39% for those, which missed it: d³ and d⁵ ions were too small, and the d⁷ and d⁸ ions of Co, Ni and Cu too large."], "members": [{"member": "Ga_i, S = 1/2", "note": "never the lowest charge; perhaps not the lowest state", "HSE06": 1920.0, "DD-PBE0": 1761.0, "r²SCAN": 1829.0, "PBEsol": 1529.0}, {"member": "H_i, S = 1/2", "note": "never the lowest charge", "HSE06": 1545.0, "DD-PBE0": 1464.0, "r²SCAN": 1473.0, "PBEsol": 1354.0}, {"member": "P_i, S = 1/2", "HSE06": -58.7, "DD-PBE0": -51.1, "r²SCAN": -51.4, "PBEsol": -43.9}], "agreement": {"margin": 1.0, "all methods": {"on_each_member's_sign": {"agree": 3, "disagree": 0}, "on_each_pair's_order": {"agree": 3, "disagree": 0}}, "DD-PBE0 against HSE06": {"on_each_member's_sign": {"agree": 3, "disagree": 0}, "on_each_pair's_order": {"agree": 3, "disagree": 0}, "mean_difference": -77.5, "mean_absolute_difference_as_percent_of_the_mean_size": 7.0, "mean_absolute_difference_in_changes_between_members_as_percent_of_their_mean_size": 8.4}, "r²SCAN against HSE06": {"on_each_member's_sign": {"agree": 3, "disagree": 0}, "on_each_pair's_order": {"agree": 3, "disagree": 0}, "mean_difference": -51.9, "mean_absolute_difference_as_percent_of_the_mean_size": 4.8, "mean_absolute_difference_in_changes_between_members_as_percent_of_their_mean_size": 5.0}, "PBEsol against HSE06": {"on_each_member's_sign": {"agree": 3, "disagree": 0}, "on_each_pair's_order": {"agree": 3, "disagree": 0}, "mean_difference": -189.0, "mean_absolute_difference_as_percent_of_the_mean_size": 16.9, "mean_absolute_difference_in_changes_between_members_as_percent_of_their_mean_size": 20.5}}}, {"quantity": "the principal hyperfine coupling of ³¹P, for the shell and along the axis where it's largest in HSE06, in MHz", "methods_and_checks": ["These are calculated by DFT in VASP, in HSE06, a dielectric-dependent PBE0, r²SCAN and PBEsol, all at HSE06's static structure, with no spin–orbit coupling. Even in the hybrids, a small isotropic part can be off by tens of per cent or more for that reason, as each record's tests on radicals show. Each cell has one k-point. For the same spin density a coupling goes as 1/S. Against measured couplings, HSE06's median error in size was 7% for nuclei other than transition-metal guests' own, which passed our check, and 39% for those, which missed it: d³ and d⁵ ions were too small, and the d⁷ and d⁸ ions of Co, Ni and Cu too large."], "members": [{"member": "Ga_i, S = 1/2", "note": "never the lowest charge; perhaps not the lowest state", "HSE06": 197.0, "DD-PBE0": 203.0, "r²SCAN": 208.0, "PBEsol": 199.0}, {"member": "H_i, S = 1/2", "note": "never the lowest charge", "HSE06": 152.0, "DD-PBE0": 165.0, "r²SCAN": 160.0}, {"member": "P_i, S = 1/2", "HSE06": 456.0, "DD-PBE0": 415.0, "r²SCAN": 517.0, "PBEsol": 407.0}]}]}